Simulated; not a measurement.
{"material": "amorphous Ge₄₀Si₁₉Te₃₂.₈S₈.₂", "family": "chalcogenide glasses", "design": {"Ge": 40, "As": 0, "Sb": 0, "Si": 19, "Ga": 0, "chalcogens": {"Te": 80, "S": 20}}, "nominal_atomic_percent": {"Ge": 40, "Si": 19, "Te": 32.8, "S": 8.2}, "method": "One small cell of this glass, which a learned potential quenched from the melt. r²SCAN-D3 in the DFT code relaxed the atoms without spin, in a cell whose volume the potential had set, and HSE06 was run on the result. A gap lies between a cell's highest filled and lowest empty levels at Γ. The gap without tail states leaves about four orbitals per hundred atoms out of each band. The formation energy is from the elements' crystals, with no correction. The quench is many orders of magnitude faster than any real melt's, and the glass has no hydrogen or pores, so a deposited film may be denser or lighter. This composition may crystallise or unmix when it is really melted. In tests r²SCAN-D3 lowered the potential's resting cells by 20 to 75 meV/atom, so the potential's structures are approximate.", "check_against_measurements": "None of these values has been checked against measurements.", "atoms_in_the_cell": {"Ge": 32, "S": 7, "Si": 15, "Te": 26}, "shows_crystalline_order": false, "formation_energy_ev_per_atom": 0.033, "r2scan_gap_ev": 0.268, "r2scan_gap_without_tail_states_ev": 1.202, "hse06_gap_ev": 0.423, "hse06_gap_without_tail_states_ev": 1.523, "relaxation": {"converged": true, "steps": 20, "energy_change_ev": -2.359, "largest_force_left_ev_per_angstrom": 0.017}, "structure_from_the_learned_potential": {"cubic_cell_side_angstrom": 13.239, "positions_angstrom": {"Ge": [[0.469, 8.328, 3.547], [2.087, 4.733, 0.761], [5.174, 11.18, 6.34], [8.906, 0.282, 8.073], [1.916, 8.738, 5.591], [2.887, 11.158, 5.346], [3.695, 8.899, 2.021], [1.911, 5.431, 9.74], [10.745, 1.326, 9.419], [11.003, 11.116, 8.962], [9.461, 9.87, 6.142], [7.567, 4.696, 3.23], [1.86, 7.21, 1.689], [4.368, 2.309, 10.973], [4.489, 1.158, 6.549], [4.223, 4.407, 9.579], [7.973, 3.436, 9.601], [7.771, 8.073, 1.857], [0.718, 5.222, 11.951], [2.834, 11.08, 2.878], [3.459, 0.157, 2.03], [9.271, 8.195, 4.188], [7.045, 12.854, 9.578], [11.562, 12.93, 5.156], [11.714, 4.026, 12.091], [5.893, 8.731, 6.314], [1.844, 2.195, 1.375], [0.704, 3.522, 8.403], [9.251, 7.056, 8.146], [7.036, 12.337, 5.052], [11.335, 7.131, 1.136], [2.042, 7.594, 8.053]], "S": [[7.268, 10.708, 3.427], [8.945, 2.835, 3.418], [1.225, 1.472, 12.486], [4.467, 8.0, 8.157], [9.322, 12.778, 1.497], [7.621, 1.605, 12.735], [11.591, 1.946, 5.825]], "Si": [[5.105, 11.704, 8.71], [12.395, 1.845, 12.836], [5.687, 9.115, 0.707], [9.295, 12.283, 6.046], [4.281, 9.607, 9.653], [10.745, 3.668, 2.647], [7.301, 12.249, 1.972], [10.443, 4.947, 0.685], [11.084, 0.317, 11.582], [6.733, 1.7, 10.768], [11.502, 7.35, 3.544], [10.367, 3.589, 10.111], [9.008, 13.217, 12.657], [6.132, 11.351, 0.152], [12.452, 1.506, 7.738]], "Te": [[4.472, 3.866, 0.045], [2.247, 0.576, 5.131], [0.233, 7.746, 12.8], [4.324, 3.99, 6.901], [11.596, 4.904, 8.353], [7.939, 5.458, 0.584], [7.938, 11.18, 11.473], [7.772, 9.459, 8.235], [11.498, 8.769, 7.483], [3.344, 0.307, 8.921], [4.027, 7.575, 4.355], [1.683, 4.452, 6.119], [11.89, 5.039, 4.462], [6.618, 5.628, 9.707], [5.091, 8.142, 11.68], [13.055, 12.272, 7.484], [9.721, 9.009, 0.36], [12.347, 1.686, 2.178], [4.06, 12.606, 12.727], [1.785, 9.674, 9.7], [7.798, 2.492, 7.146], [5.002, 4.048, 3.435], [0.25, 10.75, 2.55], [12.173, 11.307, 11.417], [5.934, 0.89, 3.062], [8.121, 6.323, 5.637]]}}, "structure_relaxed_by_dft": {"cubic_cell_side_angstrom": 13.239, "positions_angstrom": {"Ge": [[0.462, 8.684, 3.493], [1.738, 4.846, 0.935], [5.243, 11.131, 6.395], [9.023, 0.167, 8.123], [1.812, 9.138, 5.604], [3.071, 11.282, 5.159], [3.743, 8.803, 2.04], [1.724, 5.494, 9.552], [10.819, 1.262, 9.493], [11.187, 11.24, 9.169], [9.723, 9.689, 6.459], [7.422, 5.075, 3.027], [1.782, 7.333, 1.704], [4.377, 2.257, 10.834], [4.407, 0.991, 6.472], [4.032, 4.229, 9.296], [7.977, 3.363, 9.55], [7.731, 7.804, 1.717], [0.632, 5.171, 11.92], [3.042, 11.079, 2.701], [3.662, 0.178, 2.052], [9.325, 8.104, 4.485], [7.126, 12.84, 9.607], [11.807, 12.97, 5.204], [11.577, 4.069, 12.06], [5.975, 8.679, 6.322], [1.956, 2.381, 1.611], [0.647, 3.55, 8.291], [8.689, 6.59, 8.327], [7.191, 12.073, 5.164], [11.231, 7.258, 1.08], [1.288, 7.996, 7.879]], "S": [[7.331, 10.515, 3.43], [8.785, 3.142, 3.282], [1.211, 1.735, 12.671], [4.468, 8.063, 8.073], [9.325, 12.685, 1.543], [7.563, 1.606, 12.8], [11.568, 1.955, 6.028]], "Si": [[5.143, 11.716, 8.765], [12.349, 1.947, 12.945], [5.723, 8.947, 0.639], [9.53, 12.146, 6.107], [4.304, 9.593, 9.587], [10.623, 3.832, 2.527], [7.306, 12.091, 1.997], [10.315, 5.086, 0.561], [11.17, 0.325, 11.708], [6.748, 1.689, 10.773], [11.554, 7.544, 3.436], [10.4, 3.595, 9.959], [9.051, 0.065, 12.756], [6.132, 11.239, 0.149], [12.545, 1.463, 7.844]], "Te": [[4.195, 3.703, 0.351], [2.17, 0.543, 5.1], [0.127, 7.754, 12.805], [4.304, 3.787, 6.637], [11.595, 5.012, 8.231], [7.825, 5.362, 0.217], [8.009, 11.258, 11.545], [7.985, 9.181, 8.384], [11.719, 8.745, 8.145], [3.403, 0.368, 9.045], [3.779, 7.679, 4.524], [1.642, 4.235, 5.925], [12.239, 5.17, 3.99], [6.505, 5.503, 9.566], [5.043, 8.08, 11.595], [13.181, 12.225, 7.561], [9.583, 9.038, 0.305], [12.041, 1.745, 2.225], [4.161, 12.556, 12.657], [1.833, 9.885, 9.723], [7.84, 2.366, 7.137], [4.835, 4.257, 3.109], [0.419, 10.999, 2.271], [12.279, 11.323, 11.645], [6.169, 0.696, 3.351], [8.651, 5.908, 5.719]]}}, "run_times": ["a learned potential's quench at 0.5 K/ps in LAMMPS, 4 melts to a run, 4 runs (399 to 400 atoms): 5,555 to 6,778 s each on 4 vCPUs (AMD EPYC).", "a learned potential's quench of 6 small cells in LAMMPS (80 atoms): 251 s on 4 vCPUs (Intel Xeon).", "r²SCAN-D3 relaxation, 6 runs (78 to 80 atoms): 108 to 264 s each on 16 vCPUs (AMD EPYC, Intel Xeon).", "r²SCAN-D3 single point, 6 runs (78 to 80 atoms): 8 to 12 s each on 16 vCPUs (AMD EPYC).", "HSE06 single point, 6 runs (78 to 80 atoms): 30 to 83 s each on 16 vCPUs (AMD EPYC, Intel Xeon)."]}